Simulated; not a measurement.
{"formula": "Zn6P5", "space_group": "R-3c", "property": "plasma frequency and Fermi velocity", "method": {"name": "r²SCAN", "program": "The DFT code and BoltzTraP2 26.3.1", "known_error": "In our tests on 28 metals, its plasma frequencies missed the measured ones by 13% in the median and were mostly too high, most of all in the magnets Fe and FeSn, at 1.7 and 2.6 times the measured."}, "notes": ["BoltzTraP2 interpolated the bands from 462 irreducible k-points. The sums over the Fermi surface are at 300 K, without spin–orbit coupling. The plasma frequency is Drude's, unscreened. All electrons are taken to have one mean free path λ, which isn't calculated. Correlations that make electrons heavier are left out."], "structure": {"cell": {"a": 11.032, "c": 10.731}, "sites": [["Zn", "36f", 0.0771, 0.2359, 0.4096], ["P", "12c", 0, 0, 0.1494], ["P", "18e", 0.3454, 0, 0.25]], "relaxed_in": "r²SCAN", "starting_structure": "a guess, made by putting other elements into another crystal's structure, and relaxing or resizing it with learned potentials"}, "values": {"plasma_frequency_eV": 2.62, "rms_fermi_velocity_1e5_m_per_s": 3.25, "resistivity_times_mean_free_path_1e-16_ohm_m2": 26.5, "lowest_plasma_frequency_eV": 2.1, "highest_plasma_frequency_eV": 3.43, "resistivity_times_mean_free_path_along_best_axis_1e-16_ohm_m2": 19.1, "resistivity_times_mean_free_path_along_worst_axis_1e-16_ohm_m2": 32.8}, "ground_state": {"method": "r²SCAN", "program": "dft", "energy_above_hull_meV_per_atom": 98, "magnetic_order": "none"}, "notes_on_the_results": {"notes": ["The plasma frequency is 2.10 eV in the ab plane and 3.43 along c, with a root mean square of 2.62. On their own k-mesh, these sums have 0.43 states per eV and atom at the Fermi level.", "The resistivity times λ is 32.8 × 10⁻¹⁶ Ω m² in the ab plane and 19.1 along c, with a harmonic mean of 26.5.", "The remaining notes are on the crystal's structure and ground state.", "The ground state's Fermi level lies about 0.8 eV below a gap of about 1.3 eV, with 2 holes between them for every 22 atoms."]}, "run_times": {"this_property": ["r²SCAN single point with band energies, 7 runs (22 atoms, 128 k-points): from 17 s (bands at 38 k-points) to 66 s (bands at 320 k-points) on 16 vCPUs, summing to 4.6 min.", "BoltzTraP2, band interpolation and Boltzmann transport, 4 runs (22 atoms, 7 bands): from 4 s (38 irreducible k-points) to 5 s (462 irreducible k-points) on 4 vCPUs (AMD EPYC), summing to 17 s.", "Together these used 75 vCPU-minutes."]}}